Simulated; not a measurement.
{"series": "Adsorption of chlorinating gases on Si₀.₅Ge₀.₅(100), with OH on each dimer's Si and H on its Ge, on alternate sides of the row", "what_changes": "the gas", "about": "These values are gathered from the members' own records, and the series may have further members that aren't given here. A pair of members is compared in the methods that have both. The methods disagree on it if two put it in opposite orders, each by more than any stated margin, and it's otherwise too close to tell if one is within that margin. Signs are counted likewise. A percentage is null where the mean size is within the margin. Agreement between methods doesn't show that they're right.", "quantities": [{"quantity": "adsorption energy, in eV", "methods_and_checks": ["Plane-wave PAW DFT, with one adsorbate in a periodic slab's cell. A learned potential proposed the poses, r²SCAN+rVV10 relaxed the best, and the other functionals took its lowest structure, which they relaxed again on metals and left as it was elsewhere, so another form may be lower in them. Each value is for the lowest structure found in which the adsorbate stays whole, counted from the clean slab and the free adsorbate, and is negative for binding. A member that reacted in every start, or in effect in its lowest structure, is missing. Reactions weren't searched for and no barrier was calculated, so a member with no remark on a lower product may be only metastable too. Members can also differ in their cell, as each one's coverage shows, and unlike surfaces in their slab's thickness and in how fully they're ended."], "members": [{"member": "HCl", "note": "0.8 per nm²; hydrogen-bonded; its class is unchecked against measurements", "r²SCAN+rVV10": -0.49, "rev-vdW-DF2": -0.48, "RPBE-D3": -0.43, "HSE06-D3": -0.52, "ωB97M-V": -0.44}, {"member": "Cl2", "note": "0.8 per nm²; hydrogen-bonded; the search also met a lower product of a reaction, at -3.79 eV in r²SCAN+rVV10; its class is unchecked against measurements", "r²SCAN+rVV10": -0.41, "rev-vdW-DF2": -0.41, "RPBE-D3": -0.35, "HSE06-D3": -0.37, "ωB97M-V": -0.31}, {"member": "BCl3", "note": "0.8 per nm²; B bonded to the surface's O at 1.54 Å, hydrogen-bonded; its class is unchecked against measurements", "r²SCAN+rVV10": -0.89, "rev-vdW-DF2": -0.79, "RPBE-D3": -0.63, "HSE06-D3": -1.01, "ωB97M-V": -1.08}], "agreement": {"margin": 0.05, "all methods": {"on_each_member's_sign": {"agree": 3, "disagree": 0}, "on_each_pair's_order": {"agree": 3, "disagree": 0}}, "rev-vdW-DF2 against r²SCAN+rVV10": {"on_each_member's_sign": {"agree": 3, "disagree": 0}, "on_each_pair's_order": {"agree": 3, "disagree": 0}, "mean_difference": 0.0367, "mean_absolute_difference_as_percent_of_the_mean_size": 6.1, "mean_absolute_difference_in_changes_between_members_as_percent_of_their_mean_size": 20.8}, "RPBE-D3 against r²SCAN+rVV10": {"on_each_member's_sign": {"agree": 3, "disagree": 0}, "on_each_pair's_order": {"agree": 3, "disagree": 0}, "mean_difference": 0.127, "mean_absolute_difference_as_percent_of_the_mean_size": 21.2, "mean_absolute_difference_in_changes_between_members_as_percent_of_their_mean_size": 41.7}, "HSE06-D3 against r²SCAN+rVV10": {"on_each_member's_sign": {"agree": 3, "disagree": 0}, "on_each_pair's_order": {"agree": 3, "disagree": 0}, "mean_difference": -0.0367, "mean_absolute_difference_as_percent_of_the_mean_size": 10.6, "mean_absolute_difference_in_changes_between_members_as_percent_of_their_mean_size": 33.3}, "ωB97M-V against r²SCAN+rVV10": {"on_each_member's_sign": {"agree": 3, "disagree": 0}, "on_each_pair's_order": {"agree": 3, "disagree": 0}, "mean_difference": -0.0133, "mean_absolute_difference_as_percent_of_the_mean_size": 19.0, "mean_absolute_difference_in_changes_between_members_as_percent_of_their_mean_size": 60.4}}}]}